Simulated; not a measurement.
{"subject": "a clean grain boundary", "material": "RhAl (CsCl type)", "boundary": "Σ29 (423)[11-2] symmetric tilt boundary", "method": "Plane-wave PAW DFT in our DFT code, at 0 K, without vibrations or spin–orbit coupling. The cell is a periodic bicrystal of 88 atoms, with two equivalent boundaries about 13 Å apart. r²SCAN relaxed its atoms (to 0.01 eV/Å, from a shaken start in place of the program's test for saddles) and its third vector, with the other two held at r²SCAN's bulk lattice. The boundary's energy is the bicrystal's excess over the perfect crystal, on the same k-points in the plane. The work of separation is the energy to part one boundary into two faces in the same repeat, so it has no plastic work and no larger reconstruction. The faces are as the cut leaves them, and may keep part of the boundary. r²SCAN relaxed the faces on a coarser mesh, and their energy is on the bicrystal's. The values in PBEsol and RPBE are single points on r²SCAN's structures, scaled evenly to each method's own bulk volume. The bicrystal's mesh has 72 k-points, a Gaussian smearing of 0.15 eV is extrapolated to none, and the smooth cutoff's middle is 450 eV in r²SCAN, 450 eV in PBEsol and 450 eV in RPBE. The search for lower electronic states was on for these energies.", "search": "Potentials only proposed the structures. 523 trials, many with annealing, varied the grains' slide and the boundary's number of atoms, in repeats of up to 2 coincidence cells, at the crystal's own composition. Most ran on the learned potential NEP89, and the learned potential PET-MAD ranked the best. The first two searches, which were independent, ended on the same energy. r²SCAN relaxed 4 candidates, and this is the lowest that ended soundly, or the simplest within 0.003 J/m² plus 0.7% of it. The cut is the weakest that the potential found among 84 flat and wavy ones, with the two weakest compared in r²SCAN.", "lab_check": "Our energies of conducting compounds' boundaries have no lab check, as we found no usable measurement.", "our_tests": "These are of samples from all our crystals. Of 62 boundaries searched again, about three times as long and from other seeds, 4 fell by 3 to 5% in energy and no other by over 1%. In 30, grains 1.7 times as thick changed the energy by 1.3% on average (at most 6.5%), and the excess volume by 0.03 Å (10% of its mean). Relaxing 13 again, with no symmetry and the program's own tolerances and test for saddles, left 12 within 0.5%, while one grain of the other transformed. On six, VASP's r²SCAN was within 3% of our DFT code's in the work of separation, and in the energy within 4%, or 0.003 J/m² for a twin of 0.02.", "doubts": ["Its work of separation is an upper bound, as a larger repeat or a further search may find a weaker cut."], "geometry": {"relation": "The upper grain is the lower one turned by 180° about the boundary's normal.", "disorientation_deg": 46.4, "lower_grain's_directions": {"x": "[11-2]", "y": "[-7 11 2]"}, "r²SCAN_lattice_constants_A": [2.979, 2.979, 2.979], "in_series": ["symmetric tilt about [11-2], at 149.6° (the tilt angle, which is 0° on (1-10))"]}, "boundary_energy_J_m2": {"r²SCAN": 1.609, "PBEsol": 1.579, "RPBE": 1.364}, "work_of_separation_J_m2": {"r²SCAN": 3.1, "PBEsol": 3.28, "RPBE": 2.5}, "agreement": "The methods agree on the sign of the boundary's energy, and span 15% of r²SCAN's value. The methods agree on the sign of the work of separation, and span 25% of r²SCAN's value.", "r²SCAN_form": {"about": "A bond joins unlike atoms within 3.22 Å, so any between like atoms go uncounted. An atom is disturbed if its nearest shells, of twelve or more atoms, lie, as a root mean square, over a tenth of the shortest bond from their places in either grain. A hole's radius is the distance from its middle to the nearest nucleus. Counts are for one boundary.", "excess_volume_A3_per_A2": 0.4, "repeat_in_coincidence_cells": 1, "repeat's_area_A2": 47.8, "the_boundary's_plane_is": "no mirror or glide plane", "disturbed_atoms_per_nm2": 35.6, "net_bonds_missing_per_nm2": 12.6, "bonds_cut_in_separation_per_nm2": 25.1, "shortest_distances_A": {"bicrystal": {"Al–Al": 2.5, "Al–Rh": 2.35, "Rh–Rh": 2.73}, "bulk": {"Al–Al": 2.98, "Al–Rh": 2.58, "Rh–Rh": 2.98}}, "roomiest_hole's_radius_A": {"bicrystal": 2.16, "bulk": 1.67}}, "r²SCAN_sites": {"about": "The 12 most disturbed of the boundary's unlike sites, and then the bulk's.", "columns": ["element", "height_over_the_boundary_A", "in_each_repeat", "bonds", "shortest_bond_A", "mean_bond_A", "voronoi_volume_A3", "bader_charge_e"], "rows": [["Rh", 0.2, 1, 6, 2.35, 2.47, 13.1, -2.55], ["Rh", 0.26, 1, 8, 2.6, 2.66, 14.8, -2.02], ["Al", 0.19, 1, 7, 2.5, 2.58, 14.1, 2.02], ["Al", 0.31, 1, 9, 2.57, 2.8, 16.2, 1.76], ["Al", -0.99, 1, 7, 2.47, 2.63, 13.8, 1.95], ["Rh", 0.93, 1, 8, 2.51, 2.72, 16.3, -1.81], ["Al", 1.5, 1, 7, 2.44, 2.54, 12.9, 2.03], ["Al", -1.15, 1, 7, 2.5, 2.7, 15.7, 1.75], ["Rh", -1.16, 1, 7, 2.48, 2.59, 13.8, -1.95], ["Rh", -1.61, 1, 7, 2.48, 2.63, 15.0, -1.89], ["Rh", 1.65, 1, 7, 2.48, 2.58, 13.7, -1.91], ["Al", 1.74, 1, 7, 2.51, 2.59, 14.1, 1.98], ["Rh", "bulk", null, 8, 2.58, 2.58, 13.2, -2.15], ["Al", "bulk", null, 8, 2.58, 2.58, 13.2, 2.15]]}, "r²SCAN_other_forms": [{"repeat_in_coincidence_cells": 1, "boundary_energy_J_m2": 1.635, "excess_volume_A3_per_A2": 0.42}, {"repeat_in_coincidence_cells": 2, "boundary_energy_J_m2": 1.69, "excess_volume_A3_per_A2": 0.43}], "r²SCAN_structure": {"about": "The relaxed bicrystal, in Cartesian Å. One boundary lies at z = 12.57, and the other at about 0.", "cell": [[7.296, 0.0, 0.0], [1.216, 6.548, 0.0], [0.0, 0.0, 25.142]], "atoms": ["Al 1.29 0.42 0.19", "Rh 3.61 4.72 0.20", "Rh 7.41 2.73 0.26", "Al 6.17 5.03 0.31", "Rh 3.77 0.84 0.93", "Al 2.47 3.00 1.50", "Rh 1.24 5.25 1.65", "Al 6.15 0.99 1.74", "Rh 4.99 3.25 2.11", "Al 3.76 5.56 2.43", "Rh 1.26 1.20 2.67", "Al 7.34 3.45 2.87", "Rh 6.15 5.73 3.18", "Al 3.75 1.43 3.43", "Rh 2.51 3.68 3.85", "Al 1.28 5.93 4.04", "Rh 6.17 1.64 4.32", "Al 4.95 3.90 4.55", "Rh 3.72 6.18 4.88", "Al 1.29 1.87 5.15", "Rh 7.37 4.13 5.40", "Al 6.15 6.38 5.65", "Rh 3.73 2.09 5.98", "Al 2.52 4.36 6.28", "Rh 0.08 0.06 6.52", "Al 6.15 2.31 6.77", "Rh 4.95 4.57 7.05", "Al 2.51 0.29 7.39", "Rh 1.29 2.55 7.62", "Al 7.39 4.79 7.88", "Rh 4.94 0.48 8.15", "Al 3.71 2.76 8.51", "Rh 2.53 5.02 8.74", "Al 7.41 0.72 9.01", "Rh 6.16 2.99 9.21", "Al 4.92 5.23 9.62", "Rh 2.52 0.91 9.87", "Al 1.32 3.19 10.21", "Rh 7.43 5.42 10.34", "Al 4.95 1.10 10.53", "Rh 3.67 3.45 10.96", "Rh 7.39 1.35 11.41", "Al 2.59 5.66 11.43", "Al 6.13 3.69 11.58", "Al 7.22 6.13 12.76", "Rh 4.90 1.83 12.77", "Rh 1.10 3.82 12.83", "Al 2.34 1.52 12.88", "Rh 4.74 5.71 13.50", "Al 6.04 3.55 14.07", "Rh 7.27 1.30 14.22", "Al 2.37 5.56 14.31", "Rh 3.52 3.30 14.68", "Al 4.75 0.99 15.01", "Rh 7.25 5.35 15.24", "Al 1.17 3.10 15.44", "Rh 2.36 0.81 15.75", "Al 4.76 5.12 16.00", "Rh 6.00 2.87 16.42", "Al 7.23 0.62 16.61", "Rh 2.35 4.91 16.89", "Al 3.56 2.65 17.12", "Rh 4.79 0.37 17.45", "Al 7.22 4.68 17.72", "Rh 1.14 2.42 17.97", "Al 2.36 0.17 18.22", "Rh 4.78 4.46 18.55", "Al 5.99 2.19 18.86", "Rh 8.43 6.49 19.10", "Al 2.36 4.24 19.34", "Rh 3.56 1.97 19.62", "Al 6.00 6.26 19.96", "Rh 7.22 4.00 20.19", "Al 1.12 1.76 20.45", "Rh 3.57 6.07 20.72", "Al 4.80 3.78 21.08", "Rh 5.98 1.53 21.31", "Al 1.11 5.83 21.58", "Rh 2.35 3.56 21.78", "Al 3.59 1.32 22.19", "Rh 5.99 5.63 22.44", "Al 7.19 3.36 22.78", "Rh 1.08 1.13 22.91", "Al 3.57 5.45 23.10", "Rh 4.84 3.09 23.53", "Rh 1.12 5.20 23.98", "Al 5.92 0.89 24.00", "Al 2.38 2.86 24.15"]}, "run_times": ["search for the boundary's low forms, on the learned potential NEP89 (in LAMMPS) and the learned potential PET-MAD, 2 runs: 452 to 472 s each on 16 vCPUs (AMD EPYC, Intel Xeon).", "r²SCAN relaxation of the bulk, in our DFT code (2 atoms): 17 s on 16 vCPUs (AMD EPYC).", "r²SCAN relaxation of one form of the boundary, with single points of it and of the perfect crystal, in our DFT code, 3 runs (88 atoms): 269 to 339 s each on 16 vCPUs (AMD EPYC).", "r²SCAN relaxation of one form of the boundary, with single points of it and of the perfect crystal, in our DFT code (172 atoms): 313 s on 32 vCPUs (AMD EPYC).", "r²SCAN single points of the bicrystal and the perfect crystal, in our DFT code, 2 runs (88 atoms): 757 to 816 s each on 16 vCPUs (AMD EPYC).", "search for the weakest cut, on the learned potential PET-MAD (88 atoms): 73 s on 16 vCPUs (AMD EPYC).", "r²SCAN relaxation and single point of the cleaved cell, in our DFT code, 2 runs (88 atoms): 425 to 521 s each on 32 vCPUs (AMD EPYC).", "PBEsol relaxation of the bulk, in our DFT code (2 atoms): 13 s on 16 vCPUs (AMD EPYC).", "PBEsol single points of the bicrystal and the perfect crystal, in our DFT code (88 atoms): 333 s on 16 vCPUs (AMD EPYC).", "PBEsol single point of the cleaved cell, in our DFT code (88 atoms): 206 s on 32 vCPUs (AMD EPYC).", "RPBE relaxation of the bulk, in our DFT code (2 atoms): 14 s on 16 vCPUs (AMD EPYC).", "RPBE single points of the bicrystal and the perfect crystal, in our DFT code (88 atoms): 320 s on 16 vCPUs (AMD EPYC).", "RPBE single point of the cleaved cell, in our DFT code (88 atoms): 248 s on 32 vCPUs (AMD EPYC).", "r²SCAN single points of the bicrystal and the perfect crystal, in our DFT code (172 atoms): 1,022 s on 32 vCPUs (AMD EPYC)."]}